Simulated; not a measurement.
{"property": "wetting of a surface by a metal: the energies of its first pseudomorphic layers", "metal": "Pt", "substrate": "Ta(100)", "series": ["Whole layers on Ta(100), by the metal", "Whole layers of Pt, by the substrate"], "slab": "The slab was cut from the bulk crystal, and its lowest 2 atoms are held. Its cell has 10 atoms.", "method": "Plane-wave PAW DFT, with a dipole correction, a 15×15 k-mesh and 0.15 eV of Gaussian smearing, from which the energies are extrapolated to none. r²SCAN+rVV10 (cutoff 570 eV) chose the structures. PBEsol (420 eV), rev-vdW-DF2 (420 eV) and RPBE (420 eV) relaxed those again wherever they give a value, with no wider search. Each of these has its own lattice constant. In the DFT code each final energy had a search for lower electronic states with collinear spins, which doesn't try every magnetic order. There is no spin–orbit, zero-point or thermal term, and no vibrations were calculated. The free atom is in each method's lowest state, which needn't be the real atom's.", "search": "Each layer has one atom in the face's smallest cell. It was relaxed from each deep hollow of the best stack so far. Each method then relaxed the best again from a shifted start with no symmetry, while the other places may be saddles. The buried layer began as the first, with its atom and the substrate's top one swapped. The face's smallest cell allows nothing with a longer period, such as a slightly denser or looser layer, a dislocation, a ripple, or an alloy or antiferromagnetic order within a layer, any of which could lie lower. The clean face is unreconstructed too, which favours wetting where the real one reconstructs.", "definitions": "A layer's energy is the best stack's with it less the best without it, for each atom, over the unstrained bulk metal. If the first is negative, a whole layer is lower than large islands on this bare surface, so the metal wets it in equilibrium. If it's positive, this pseudomorphic layer alone doesn't wet.", "known_errors": "This method missed our own mark against measurements. In r²SCAN+rVV10 the first layer's sign gave the observed growth in 29 of 35 pairs, and wrongly said 'wets' in 1 and 'does not wet' in 5, while guessing that metals alone are wetted gets 29. Most of the latter misses are cobalt's. Real growth needn't be in equilibrium, and no nitride or carbide was among those pairs. On twelve of their own faces, metals' layers, which should be zero, were within 0.04 eV of it (about 1% of their cohesive energies). The smallest cell can hold a layer that isn't stable. Growing a stack layer by layer can miss a lower one. ", "doubts": ["Some of these results are doubtful; see the notes after them."], "layers'_energies_over_the_bulk_metal_eV": {"layer 1": {"r²SCAN+rVV10": -1.8, "PBEsol": -1.69, "rev-vdW-DF2": -1.74, "RPBE": -1.82}, "layer 2": {"r²SCAN+rVV10": -0.11, "PBEsol": -0.06, "rev-vdW-DF2": -0.08, "RPBE": -0.15}, "layer 3": {"r²SCAN+rVV10": 0.35, "PBEsol": 0.34, "rev-vdW-DF2": 0.34, "RPBE": 0.33}}, "agreement_on_the_sign": {"layer 1": "all 4 methods agree", "layer 2": "all 4 methods agree", "layer 3": "all 4 methods agree"}, "first_layer's_change_of_the_surface_energy_J_per_m2": {"r²SCAN+rVV10": -2.65, "PBEsol": -2.52, "rev-vdW-DF2": -2.56, "RPBE": -2.61}, "first_layer's_binding_against_free_atoms_eV": {"r²SCAN+rVV10": 7.91, "PBEsol": 8.11, "rev-vdW-DF2": 7.64, "RPBE": 6.64}, "first_layer_buried_under_the_substrate's_top_layer_over_lying_on_it_eV": {"r²SCAN+rVV10": 1.2, "PBEsol": 1.1, "rev-vdW-DF2": 1.14, "RPBE": 1.23}, "free_atom's_unpaired_electrons": {"r²SCAN+rVV10": 2.0, "PBEsol": 2.0, "rev-vdW-DF2": 2.0, "RPBE": 2.0}, "bulk_metal_cohesive_energy_eV": {"r²SCAN+rVV10": 6.11, "PBEsol": 6.41, "rev-vdW-DF2": 5.9, "RPBE": 4.83}, "in_r²SCAN+rVV10": {"surface_cell_ang": [[3.294, 0.0], [0.0, 3.294]], "bulk_metal": "fcc, with a = 3.926 Å", "principal_strains_of_the_layers_percent": {"against its own fcc (100)": [18.7, 18.7], "against bcc (100) at the same volume per atom": [5.7, 5.7]}, "clean_slab": {"work_function_eV": 3.91}, "with 1 layer": {"neighbours_beneath_from_the_first_layer_up": ["4 Ta at 2.68 Å and 1 Ta at 3.01 Å, and straight above Ta at a depth of 3.01 Å"], "bader_charges_from_the_first_layer_up_e": [-1.06], "Hirshfeld_moments_from_the_first_layer_up_muB": [0.0], "top_layer's_d_band_centre_within_-10_to_8_eV_of_the_Fermi_level_eV": -3.08, "work_function_eV": 4.9, "atoms_ang": ["Ta 0.000 0.000 2.000", "Ta 1.647 1.647 3.647", "Ta 0.000 0.000 5.256", "Ta 1.647 1.647 6.949", "Ta 0.000 0.000 8.584", "Ta 1.647 1.647 10.222", "Ta 0.000 0.000 11.886", "Ta 1.647 1.647 13.544", "Ta 0.000 0.000 15.140", "Ta 1.647 1.647 16.822", "Pt 3.294 3.294 18.146"]}, "with 2 layers": {"neighbours_beneath_from_the_first_layer_up": ["4 Ta at 2.63 Å and 1 Ta at 2.97 Å, and straight above Ta at a depth of 2.97 Å", "1 Ta at 2.69 Å and 4 Pt at 2.75 Å, and straight above Ta at a depth of 2.69 Å"], "bader_charges_from_the_first_layer_up_e": [-0.91, -0.31], "Hirshfeld_moments_from_the_first_layer_up_muB": [0.0, 0.0], "top_layer's_d_band_centre_within_-10_to_8_eV_of_the_Fermi_level_eV": -1.87, "work_function_eV": 5.01, "atoms_ang": ["Ta 0.000 0.000 2.000", "Ta 1.647 1.647 3.647", "Ta 0.000 0.000 5.258", "Ta 1.647 1.647 6.952", "Ta 0.000 0.000 8.586", "Ta 1.647 1.647 10.225", "Ta 0.000 0.000 11.902", "Ta 1.647 1.647 13.542", "Ta 0.000 0.000 15.114", "Ta 1.647 1.647 16.862", "Pt 3.294 3.294 18.086", "Pt 4.941 4.941 19.552"]}, "with 3 layers": {"neighbours_beneath_from_the_first_layer_up": ["4 Ta at 2.66 Å and 1 Ta at 2.99 Å, and straight above Ta at a depth of 2.99 Å", "4 Pt at 2.81 Å and 1 Ta at 2.87 Å, and straight above Ta at a depth of 2.87 Å", "4 Pt at 2.62 Å and 1 Pt at 2.79 Å, and straight above Pt at a depth of 2.79 Å"], "bader_charges_from_the_first_layer_up_e": [-0.92, -0.16, -0.07], "Hirshfeld_moments_from_the_first_layer_up_muB": [0.0, 0.0, 0.0], "top_layer's_d_band_centre_within_-10_to_8_eV_of_the_Fermi_level_eV": -2.19, "work_function_eV": 5.37, "atoms_ang": ["Ta 0.000 0.000 2.000", "Ta 1.647 1.647 3.647", "Ta 0.000 0.000 5.257", "Ta 1.647 1.647 6.949", "Ta 0.000 0.000 8.588", "Ta 1.647 1.647 10.228", "Ta 0.000 0.000 11.892", "Ta 1.647 1.647 13.540", "Ta 0.000 0.000 15.136", "Ta 1.647 1.647 16.835", "Pt 3.294 3.294 18.123", "Pt 4.941 4.941 19.703", "Pt 6.588 6.588 20.911"]}, "with the buried layer": {"top_atoms_ang": ["Ta 1.647 1.647 13.489", "Ta 0.000 0.000 15.050", "Pt 1.647 1.647 16.716", "Ta 3.294 3.294 17.916"]}}, "notes_on_the_results": {"doubts": ["The program questioned the state or energy of the free atom in PBEsol (fractionally_occupied_shell) and the free atom in rev-vdW-DF2 (fractionally_occupied_shell)."]}, "run_times": ["r²SCAN+rVV10 relaxation of a bulk metal in the DFT code, 2 runs (1 atoms): 10 to 12 s each on 8 vCPUs (AMD EPYC).", "r²SCAN+rVV10 relaxation of a clean slab (10 atoms): 170 s on 16 vCPUs (AMD EPYC).", "r²SCAN+rVV10 relaxation of whole layers, with the search for lower states, in the DFT code, 4 runs (11 to 13 atoms): 352 to 413 s each on 8 vCPUs (AMD EPYC).", "r²SCAN+rVV10 relaxation of whole layers from a shifted start, with no symmetry, in the DFT code, 8 runs (11 to 13 atoms): 106 to 193 s each on 8 vCPUs (AMD EPYC).", "PBEsol relaxation of a bulk metal in the DFT code, 2 runs (1 atoms): 7 to 8 s each on 8 vCPUs (AMD EPYC).", "PBEsol relaxation of a clean slab (10 atoms): 13 s on 16 vCPUs (AMD EPYC).", "PBEsol relaxation of whole layers, with the search for lower states, in the DFT code, 4 runs (11 to 13 atoms): 105 to 197 s each on 8 vCPUs (AMD EPYC).", "PBEsol relaxation of whole layers from a shifted start, with no symmetry, in the DFT code, 4 runs (11 to 13 atoms): 59 to 93 s each on 8 vCPUs (AMD EPYC).", "rev-vdW-DF2 relaxation of a bulk metal in the DFT code, 2 runs (1 atoms): 9 to 11 s each on 8 vCPUs (AMD EPYC).", "rev-vdW-DF2 relaxation of a clean slab (10 atoms): 19 s on 16 vCPUs (AMD EPYC).", "rev-vdW-DF2 relaxation of whole layers, with the search for lower states, in the DFT code, 4 runs (11 to 13 atoms): 121 to 168 s each on 8 vCPUs (AMD EPYC).", "rev-vdW-DF2 relaxation of whole layers from a shifted start, with no symmetry, in the DFT code, 4 runs (11 to 13 atoms): 62 to 104 s each on 8 vCPUs (AMD EPYC).", "RPBE relaxation of a bulk metal in the DFT code, 2 runs (1 atoms): 8 to 9 s each on 8 vCPUs (AMD EPYC).", "RPBE relaxation of a clean slab (10 atoms): 15 s on 16 vCPUs (AMD EPYC).", "RPBE relaxation of whole layers, with the search for lower states, in the DFT code, 4 runs (11 to 13 atoms): 92 to 147 s each on 8 vCPUs (AMD EPYC).", "RPBE relaxation of whole layers from a shifted start, with no symmetry, in the DFT code, 4 runs (11 to 13 atoms): 72 to 82 s each on 8 vCPUs (AMD EPYC).", "r²SCAN+rVV10 single point of a clean slab, with the search for lower states, in the DFT code (10 atoms): 193 s on 16 vCPUs (AMD EPYC).", "r²SCAN+rVV10 states of a free atom in the DFT code (1 atoms): 323 s on 8 vCPUs (AMD EPYC).", "PBEsol single point of a clean slab, with the search for lower states, in the DFT code (10 atoms): 64 s on 16 vCPUs (AMD EPYC).", "PBEsol states of a free atom in the DFT code (1 atoms): 16 s on 8 vCPUs (AMD EPYC).", "rev-vdW-DF2 single point of a clean slab, with the search for lower states, in the DFT code (10 atoms): 68 s on 16 vCPUs (AMD EPYC).", "rev-vdW-DF2 states of a free atom in the DFT code (1 atoms): 41 s on 8 vCPUs (AMD EPYC).", "RPBE single point of a clean slab, with the search for lower states, in the DFT code (10 atoms): 77 s on 16 vCPUs (AMD EPYC).", "RPBE states of a free atom in the DFT code (1 atoms): 24 s on 8 vCPUs (AMD EPYC)."]}